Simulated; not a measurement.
{"formula": "Al3AsTe3", "space_group": "Cm", "property": "Seebeck coefficient against doping and temperature", "of": {"carriers": "electrons"}, "method": {"name": "Boltzmann equation at a constant relaxation time, on r²SCAN's bands with spin–orbit coupling and without rVV10", "program": "The DFT code and BoltzTraP2 26.3.1", "known_error": "In our tests on 18 doped crystals with gaps under 1 eV in r²SCAN, it missed 76 measured coefficients by 24 μV/K in the median, and nine in ten by under 100."}, "notes": ["BoltzTraP2 interpolated the bands from 584 k-points that symmetry leaves distinct, and misses further points near the edges by about 1 meV.", "Each mass is that of one parabolic band with as many electrons and the same conductivity or Seebeck coefficient. Those are of the electrons alone, and count the undoped crystal's own among them.", "The values without an axis are for grains of all orientations side by side. In so low a symmetry the axes are the conductivity's principal ones, which are found anew at each doping and temperature.", "While one sign of carrier conducts, the coefficient depends on how the relaxation time changes with energy, and not on its length. The second set of values has scattering in proportion to the density of states, which in doped crystals missed measurements by more, nearly always falling short, and sometimes had the wrong sign.", "Doping only moves the Fermi level in the static crystal's bands, which is crude at 10²¹ per cm³. Phonon drag and polarons are left out, and whether the crystal can be so doped or so heated isn't calculated.", "The remaining notes are on the crystal's structure and ground state.", "Without spin–orbit coupling, a narrow gap in r²SCAN+rVV10 of a compound of Sb, Te, Hg or Tl can be too wide as well as too narrow."], "caution": "Some of these results are doubtful; see the notes after them.", "values": {"net_doping_per_cm3": [1e+18, 1e+19, 1e+20, 1e+21], "seebeck_coefficient_microvolt_per_K": {"300 K": [-470, -276, -113, -38], "600 K": [-573, -377, -195, -76], "900 K": [-411, -438, -254, -110]}, "seebeck_coefficient_with_scattering_by_density_of_states_microvolt_per_K": {"300 K": [-415, -222, -63, -8], "600 K": [-503, -307, -126, -26], "900 K": [-428, -361, -176, -48]}, "seebeck_coefficient_by_axis_microvolt_per_K": {"best conducting": {"300 K": [-468, -274, -108, -33], "600 K": [-566, -369, -186, -68], "900 K": [-558, -431, -243, -101]}, "second": {"300 K": [-480, -286, -128, -43], "600 K": [-593, -400, -217, -85], "900 K": [-188, -453, -276, -121]}, "third": {"300 K": [-462, -268, -106, -40], "600 K": [-561, -365, -182, -75], "900 K": [-560, -429, -242, -108]}}, "conductivity_over_relaxation_time_1e18_per_ohm_m_s": {"300 K": [0.078, 0.78, 7.6, 58], "600 K": [0.074, 0.73, 7.1, 57], "900 K": [0.12, 0.68, 6.6, 56]}, "conductivity_over_relaxation_time_by_axis_1e18_per_ohm_m_s": {"best conducting": {"300 K": [0.13, 1.3, 13, 84], "600 K": [0.12, 1.2, 11, 82], "900 K": [0.17, 1.1, 10, 79]}, "second": {"300 K": [0.058, 0.58, 6.1, 66], "600 K": [0.062, 0.62, 6.4, 66], "900 K": [0.14, 0.65, 6.5, 65]}, "third": {"300 K": [0.043, 0.42, 3.8, 24], "600 K": [0.037, 0.37, 3.4, 24], "900 K": [0.049, 0.32, 3.0, 24]}}, "undoped_seebeck_coefficient_microvolt_per_K": {"600 K": -255, "900 K": -202}, "undoped_seebeck_coefficient_with_scattering_by_density_of_states_microvolt_per_K": {"600 K": -514, "900 K": -320}, "undoped_seebeck_coefficient_by_axis_microvolt_per_K": {"best conducting": {"600 K": 234, "900 K": 126}, "second": {"600 K": -697, "900 K": -536}, "third": {"600 K": -741, "900 K": -546}}, "undoped_conductivity_over_relaxation_time_1e18_per_ohm_m_s": {"600 K": 0.0034, "900 K": 0.089}, "undoped_conductivity_over_relaxation_time_by_axis_1e18_per_ohm_m_s": {"best conducting": {"600 K": 0.0049, "900 K": 0.13}, "second": {"600 K": 0.0041, "900 K": 0.1}, "third": {"600 K": 0.0012, "900 K": 0.03}}, "undoped_carriers_of_each_sign_per_cm3": {"600 K": 3.1e+16, "900 K": 8.6e+17}, "fermi_level_above_the_conduction_band_bottom_eV": {"300 K": [-0.08, -0.01, 0.09, 0.32], "600 K": [-0.21, -0.09, 0.05, 0.31], "900 K": [-0.34, -0.19, 0.0, 0.29]}, "conductivity_mass_in_electron_masses": {"300 K": [0.36, 0.36, 0.37, 0.49], "600 K": [0.38, 0.38, 0.4, 0.49], "900 K": [0.42, 0.42, 0.43, 0.5]}, "seebeck_mass_in_electron_masses": {"300 K": [0.83, 0.84, 0.9, 1.3], "600 K": [0.93, 0.94, 0.99, 1.3], "900 K": [1.0, 1.0, 1.1, 1.3]}, "highest_power_factor_over_relaxation_time_1e10_W_per_m_K2_s": {"300 K": 9.9, "600 K": 33, "900 K": 67}, "doping_at_that_power_factor_per_cm3": {"300 K": 2e+20, "600 K": 1e+21, "900 K": 1e+21}, "seebeck_coefficient_at_that_power_factor_microvolt_per_K": {"300 K": -84, "600 K": -76, "900 K": -110}, "with_a_coefficient_of_at_least_100_microvolt_per_K": {"highest_power_factor_over_relaxation_time_1e10_W_per_m_K2_s": {"300 K": 9.8, "600 K": 32}, "doping_at_that_power_factor_per_cm3": {"300 K": 1e+20, "600 K": 5e+20}, "seebeck_coefficient_at_that_power_factor_microvolt_per_K": {"300 K": -100, "600 K": -101}}, "gap_of_these_bands_eV": 0.83}, "structure": {"cell": {"a": 13.712, "b": 4.106, "c": 7.215, "beta": 99.01}, "sites": [["Al", "2a", 0, 0, 0], ["Al", "2a", 0.2459, 0, 0.7811], ["Al", "2a", 0.4973, 0, 0.5325], ["As", "2a", 0.4299, 0, 0.8302], ["Te", "2a", 0.1869, 0, 0.0964], ["Te", "2a", 0.6904, 0, 0.554], ["Te", "2a", 0.9228, 0, 0.3243]], "relaxed_in": "r²SCAN+rVV10", "starting_structure": "a guess, made by putting other elements into a known structure and scaling its cell"}, "ground_state": {"method": "r²SCAN+rVV10", "program": "dft", "energy_above_hull_meV_per_atom": 23, "magnetic_order": "none"}, "notes_on_the_results": {"notes": ["The undoped crystal's own electrons and holes change the coefficient by 10 μV/K or more up to 10¹⁸ per cm³ at 900 K, and the second set's often at heavier doping and lower temperature too. Those values hang on the gap, and on giving electrons and holes the same relaxation time. r²SCAN usually makes a gap too narrow. HSE06 gives these bands a gap of 1.13 eV.", "The bands have a gap of 0.83 eV, against a gap of 0.88 eV without spin–orbit coupling.", "Within 0.3 eV of their bottom, the conduction bands have minima at the zone-boundary point k = (0.5, 0.5, −0.5) (2 valleys), at the zone-boundary point k = (1, 0, 0) (one valley, 0.10 eV higher), at Γ (one valley, 0.14 eV higher) and at the zone-boundary point k = (0.5, 0.5, −0.5) (2 valleys, 0.29 eV higher). Here k is in the reciprocal axes of the conventional cell. Valleys with a barrier of under 15 meV between them count as one.", "The undoped values hang on the gap, and the coefficient above all on the assumption that electrons and holes have the same relaxation time. At 600 K they hold only for a perfect crystal, since a real one's defects can outnumber so few carriers. At 300 K the gap is too wide for the sums to give them.", "The highest power factor is sought among the dopings of 10¹⁷ to 10²¹ per cm³ that give the coefficient the carriers' own sign, and leave the Fermi level within 0.5 eV of the gap. At 600 and 900 K it is still rising at one of those limits. At 300 and 600 K its coefficient is under 100 μV/K in size, so the carriers' own conduction of heat would leave a poor thermoelectric.", "The remaining notes are on the crystal's structure and ground state.", "Another structure of this formula, one built by analogy in space group Pmn2_1, lies 7 meV per atom below the crystal."]}, "run_times": {"this_property": ["r²SCAN single point, 2 runs (7 atoms): 8 s (48 k-points) and 17 s (200 k-points) on 4 vCPUs (AMD EPYC).", "r²SCAN single point with band energies (7 atoms, 128 k-points, bands at 193 k-points): 15 s on 16 vCPUs (AMD EPYC).", "r²SCAN single point with band energies (7 atoms, 128 k-points, bands at 43 k-points): 19 s on 4 vCPUs (AMD EPYC).", "r²SCAN+SOC single point with band energies, 4 runs (7 atoms, 96 k-points): from 13 s (bands at 58 k-points) to 67 s (bands at 221 k-points) on 16 vCPUs, summing to 2.2 min.", "BoltzTraP2, band interpolation and Boltzmann transport (7 atoms, 12 bands, 584 irreducible k-points): 28 s on 4 vCPUs (Intel Xeon).", "BoltzTraP2, band interpolation and search for valleys (7 atoms, 12 bands, 584 irreducible k-points): 22 s on 4 vCPUs (Intel Xeon).", "Together these used 46 vCPU-minutes."]}}